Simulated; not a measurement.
{"title": "S dissolved in Co, between its sites and at its vacancies", "series": ["Light impurities in Co, at vacancies", "Light impurities in Co, between the sites", "S in elemental metals, at vacancies", "S in elemental metals, between the sites"], "method": "Plane-wave PAW DFT in VASP 6.6.1, in a neutral periodic cell of the ideal crystal, of fixed size, with no spin–orbit coupling. The crystal is treated as wholly ferromagnetic, even above its Curie point, and RPBE leads since r²SCAN overstates such metals' magnetism. No other magnetic order was tried. The learned potentials PET-OMat-S 1.0 and PET-MAD-S 1.6 proposed structures and shaped the optimiser's steps, and give none of the values. RPBE relaxed them with quicker settings: a coarse 3×3×2 k-mesh, a smearing of 0.2 eV, a cutoff of 400 eV, and softer PAW datasets, some with fewer semicore shells. Those also gave the guest's force constants, by central differences with the host held still. Its final energies are single points at 500 eV, with the recommended or harder datasets, on a 6×6×5 mesh in the coarse mesh's density (Harris's energy), extrapolated from a smearing of 0.1 eV to none. For those each structure was given any symmetry that it had within 0.1 Å, and stretched to those datasets' lattice, which was relaxed at 800 eV. r²SCAN and PBEsol gave single points at those structures on the coarse mesh, stretched to each one's own lattice, and take RPBE's correction for the mesh and its force constants. Each relaxed its own gases and elements.", "search": "Each potential relaxed the guest from starts all over the crystal and within 2.8 Å of each vacancy, and shook the lowest forms. RPBE screened the unlike low ones by single points, and relaxed the likeliest. A lower form can be missed, and the guest meets no other defect or guest. Twenty random cases were searched again, harder and from another seed but with the same potentials. They gave no lower interstitial, and one trap that was 0.04 eV lower. ", "definitions": "A solution energy is that of putting one guest atom in the crystal, in the lowest form found, and is positive where that costs energy. It's static unless it has the zero-point energies, of the guest and the gas alone. At a vacancy the guest may take the empty site or lie beside it, and the removed atom joins the host. A binding energy is that gained when an interstitial guest meets a vacancy that is already there. A solubility is the guests per host atom in equilibrium with 1 bar of each named gas, for an ideal gas and guests that don't meet. Above about −2 it only says how far the guest's activity must fall for the solution to be dilute, and any compound that the guest forms with the host would cap it. Values at a temperature count the guest's own harmonic vibrations and its equivalent places, but not the host's vibrations, expansion, melting or changes of phase, which can be worth a decade or two. A relaxation volume is the defect's swelling of the crystal at a fixed shape: the rise in the cell's pressure times its volume, over the bulk modulus for an even scaling of the perfect crystal. A free crystal's can differ much where the crystal is anisotropic or its atoms shift under pressure, and a small one even in sign. The strain energy is roughly what the even swelling would release, and hasn't been taken off.", "known_errors": "We found no sound measurement for this sort of guest and host, so these values are unchecked. In tests, a still finer mesh moved solution and binding energies by up to 0.07 eV (6%) in eight cases, harder datasets at 600 eV by up to 0.04 eV (1%) in six, and a self-consistent density moved five solution energies by up to 0.03 eV (1%). Seventeen metals' vacancies were within 3% of a second program's. The fine mesh's own correction can be 0.6 eV (20 to 60%), so the other methods, which borrow it, aren't wholly independent. The cell's size wasn't tested. Relaxation volumes come from the coarse mesh, and were up to 12% off for five interstitials, and probably about 20% for copper's vacancy, though one doubtful test gave 50%.", "host": {"name": "Co", "structure": "hexagonal close-packed", "space_group": "P6_3/mmc (194)", "RPBE lattice constants, Å": [2.516, 2.516, 4.067], "RPBE bulk modulus, under a uniform stretch with no relaxation, GPa": 189, "supercell": "96 sites, about 10 Å or more from their images", "moment, μB per atom": {"RPBE": 1.67, "r²SCAN": 1.8, "PBEsol": 1.56}}, "forms": {"as an interstitial": {"solution energy, eV": {"from S₂ gas": {"static": {"RPBE": 2.0, "r²SCAN": 2.13, "PBEsol": 1.52}, "with zero-point energies": {"RPBE": 2.05, "r²SCAN": 2.19, "PBEsol": 1.57}}, "from H₂S, leaving H₂": {"static": {"RPBE": 2.77, "r²SCAN": 2.95, "PBEsol": 2.49}, "with zero-point energies": {"RPBE": 2.72, "r²SCAN": 2.89, "PBEsol": 2.43}}}, "agreement": "RPBE, r²SCAN and PBEsol put the static solution energy from S₂ gas from 1.52 to 2.13 eV, a spread of 30% of RPBE's value.", "log₁₀ of the solubility in this form": {"under S₂": {"100 °C": {"RPBE": -32.0, "r²SCAN": -33.8, "PBEsol": -25.5}, "400 °C": {"RPBE": -19.7, "r²SCAN": -20.7, "PBEsol": -16.1}, "800 °C": {"RPBE": -13.9, "r²SCAN": -14.5, "PBEsol": -11.7}}, "under H₂S and H₂": {"100 °C": {"RPBE": -39.3, "r²SCAN": -41.7, "PBEsol": -35.4}, "400 °C": {"RPBE": -22.7, "r²SCAN": -24.0, "PBEsol": -20.6}, "800 °C": {"RPBE": -14.9, "r²SCAN": -15.7, "PBEsol": -13.5}}}, "RPBE's lowest form": {"form": "The guest lies 1.5 Å from the nearest site, which is one of Co.", "guest's nearest atoms' distances, Å": {"Co": [2.0, 2.01, 2.01, 2.16, 2.16, 2.2, 2.41]}, "guest's Bader charge, e": -0.7, "guest's Bader volume, Å³": 11.8, "guest's moment, μB": -0.01, "change in the cell's moment, μB": -2.9, "quanta of the guest's vibrations, meV": [37, 53, 57], "relaxation volume, Å³": 17.7, "strain energy of the fixed cell, eV": 0.17, "atoms around the guest (x y z from it, Å)": "Co 1.05 0.61 1.59; Co -0.68 1.47 -1.20; Co 0.93 -1.32 -1.20; Co -1.72 0.53 1.20; Co -0.41 -1.76 1.20; Co -1.72 -0.99 -0.96; Co 1.95 1.13 -0.84; Co -0.41 2.68 1.13; Co 2.12 -1.69 1.13; Co 0.80 0.46 -2.98; Co -3.04 1.21 -0.90; Co -0.47 -3.24 -0.90"}}, "at a vacancy": {"lone vacancy's formation energy, eV": {"RPBE": 1.8, "r²SCAN": 1.81, "PBEsol": 2.15}, "solution energy, with the making of the vacancy, eV": {"from S₂ gas": {"static": {"RPBE": 0.34, "r²SCAN": -0.11, "PBEsol": -0.55}, "with zero-point energies": {"RPBE": 0.33, "r²SCAN": -0.12, "PBEsol": -0.56}}, "from H₂S, leaving H₂": {"static": {"RPBE": 1.11, "r²SCAN": 0.71, "PBEsol": 0.42}, "with zero-point energies": {"RPBE": 1.0, "r²SCAN": 0.59, "PBEsol": 0.29}}}, "binding energy, eV": {"static": {"RPBE": 3.46, "r²SCAN": 4.05, "PBEsol": 4.22}, "with zero-point energies": {"RPBE": 3.52, "r²SCAN": 4.11, "PBEsol": 4.28}}, "agreement": "RPBE, r²SCAN and PBEsol put the static binding energy from 3.46 to 4.22 eV, a spread of 22% of RPBE's value.", "log₁₀ of the vacancies per host atom that would trap half of the guests": {"100 °C": {"RPBE": -48.2, "r²SCAN": -56.2, "PBEsol": -58.5}, "400 °C": {"RPBE": -27.3, "r²SCAN": -31.7, "PBEsol": -33.0}, "800 °C": {"RPBE": -17.6, "r²SCAN": -20.4, "PBEsol": -21.2}}, "log₁₀ of the solubility in this form, with vacancies in equilibrium": {"under S₂": {"100 °C": {"RPBE": -8.1, "r²SCAN": -2.0, "PBEsol": 4.0}, "400 °C": {"RPBE": -5.9, "r²SCAN": -2.5, "PBEsol": 0.8}, "800 °C": {"RPBE": -4.8, "r²SCAN": -2.7, "PBEsol": -0.6}}, "under H₂S and H₂": {"100 °C": {"RPBE": -15.4, "r²SCAN": -9.9, "PBEsol": -5.9}, "400 °C": {"RPBE": -8.9, "r²SCAN": -5.9, "PBEsol": -3.7}, "800 °C": {"RPBE": -5.8, "r²SCAN": -3.8, "PBEsol": -2.5}}}, "in RPBE": {"form": "The guest is on a site of Co, 0.0 Å from its centre.", "guest's nearest atoms' distances, Å": {"Co": [2.53, 2.53, 2.53, 2.53, 2.53, 2.53, 2.54, 2.54, 2.54, 2.54, 2.54, 2.54]}, "guest's Bader charge, e": -0.77, "guest's Bader volume, Å³": 14.6, "guest's moment, μB": 0.07, "change in the cell's moment, μB": -1.9, "quanta of the guest's vibrations, meV": [8, 8, 12], "relaxation volume, Å³": 1.2, "strain energy of the fixed cell, eV": 0.0, "atoms around the guest (x y z from it, Å)": "Co 1.26 -0.73 2.06; Co -1.26 -0.73 2.06; Co 0.00 1.46 2.06; Co 1.26 -0.73 -2.06; Co -1.26 -0.73 -2.06; Co 0.00 1.46 -2.06; Co 2.54 0.00 0.00; Co -2.54 0.00 0.00; Co -1.27 2.20 0.00; Co 1.27 2.20 0.00; Co 1.26 -2.20 0.00; Co -1.26 -2.20 0.00"}}}, "run_times": ["a perfect crystal, relaxed in r²SCAN in VASP, 2 runs (2 atoms): 189 to 415 s each on 32 vCPUs (AMD EPYC).", "a perfect crystal, relaxed in PBEsol in VASP, 2 runs (2 atoms): 140 to 154 s each on 32 vCPUs (AMD EPYC).", "a perfect crystal, relaxed in RPBE in VASP, 3 runs (2 atoms): 172 to 282 s each on 32 vCPUs (AMD EPYC).", "a reference gas, relaxed in r²SCAN in VASP, with its vibrations, 3 runs (2 to 3 atoms): 197 to 384 s each on 16 vCPUs (AMD EPYC).", "a reference gas, relaxed in PBEsol in VASP, with its vibrations, 3 runs (2 to 3 atoms): 159 to 232 s each on 16 vCPUs (AMD EPYC).", "a reference gas, relaxed in RPBE in VASP, with its vibrations, 3 runs (2 to 3 atoms): 90 to 222 s each on 16 vCPUs (AMD EPYC, Intel Xeon).", "single points in RPBE in VASP, with Bader charges by critic2, and RPBE's levels on the fine mesh, 7 runs (95 to 97 atoms): 4,915 to 8,835 s each on 32 vCPUs (AMD EPYC, Intel Xeon).", "a r²SCAN single point in VASP, on the coarse mesh, 7 runs (95 to 97 atoms): 3,938 to 7,433 s each on 16 vCPUs (AMD EPYC, Intel Xeon).", "a PBEsol single point in VASP, on the coarse mesh, 7 runs (95 to 97 atoms): 2,553 to 3,757 s each on 16 vCPUs (AMD EPYC, Intel Xeon).", "a search for forms and paths with the learned potential PET-OMat-S 1.0, which only proposes structures (97 atoms): 387 s on 8 vCPUs (AMD EPYC).", "a search for forms and paths with the learned potential PET-MAD-S 1.6, which only proposes structures (97 atoms): 501 s on 8 vCPUs (AMD EPYC).", "the choice of the next runs, with any further paths from the learned potential PET-OMat-S 1.0, 7 runs: 2 to 3 s each on 4 vCPUs (AMD EPYC, Intel Xeon).", "a RPBE single point in VASP, to screen a proposed structure, 16 runs (96 to 97 atoms): 1,729 to 4,138 s each on 16 vCPUs (AMD EPYC, Intel Xeon).", "a RPBE relaxation in VASP, with the guest's force constants, 5 runs (96 to 97 atoms): 4,875 to 30,024 s each on 32 vCPUs (AMD EPYC, Intel Xeon).", "a RPBE search for a saddle in VASP, with the guest's force constants and a descent to its ends, 5 runs (97 atoms): 11,491 to 18,362 s each on 32 vCPUs (AMD EPYC, Intel Xeon).", "a search for single sites' forms with the learned potential PET-MAD-S 1.6, which only proposes structures (95 atoms): 180 s on 4 vCPUs (AMD EPYC).", "a search for single sites' forms with the learned potential PET-OMat-S 1.0, which only proposes structures (95 atoms): 127 s on 4 vCPUs (AMD EPYC).", "a RPBE relaxation in VASP (95 atoms): 3,149 s on 32 vCPUs (AMD EPYC).", "a search for the guest's forms at a vacancy with the learned potential PET-OMat-S 1.0, which only proposes structures (96 atoms): 115 s on 8 vCPUs (AMD EPYC).", "a search for the guest's forms at a vacancy with the learned potential PET-MAD-S 1.6, which only proposes structures (96 atoms): 261 s on 8 vCPUs (AMD EPYC)."]}